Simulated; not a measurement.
{"material": "Fm-3m ThN(100) on C2/c SrAl₄O₇(001)", "family": "metals on semiconductors and insulators", "design": {"substrate": "SrAl4O7", "film": "ThN", "fit": 1}, "method": "One abrupt interface between two stoichiometric slabs in vacuum, at 0 K, with the film strained to the substrate. Indices are on the axes of each space group's standard setting. Each crystal was relaxed beforehand in r²SCAN+rVV10 in VASP. The learned potential PET-MAD ranked its faces and endings, and with D3 chose the arrangement, and but for magnetic metals and some other magnets set the film's thinning and inner displacements and each slab's far face, which DFT holds as they are. r²SCAN+rVV10 in our DFT code (PAW, 480 eV, dipole correction) relaxed up to 6 Å on each side of the interface, and the same atoms of each slab alone, for up to three pairs of endings. The values are those of the pair with the highest work of separation less the cost of its two cuts, which is the potential's less what the bare slabs gain in DFT. That pair's bare substrate is then looked up in a table, made once beforehand, of the slabs that this library's calculations relaxed for the same cut of that face. The lowest in the same cell and on the same k-mesh is taken, unless one on another mesh, or in a smaller cell that tiles this one, is clearly lower. Any with more paired anions is passed over. The table's slab is run as it stands, in this cell and on this k-mesh, and here it's 0.20 J/m² lower than the search's own. So the work of separation, the substrate's bare levels and the dipole are that slab's. The bare film is the search's own, and may not be its lowest. The field that carries the joined cell's band edges to the interface is still fitted with the search's own slab. Band edges are those of the unstrained bulk crystals in HSE06, plus any spin–orbit shift, lined up by the atoms' potentials in each slab's middle, and followed to the interface along any field there. The spin–orbit shifts of SrAl₄O₇ are from r²SCAN in VASP.", "check_against_measurements": {"summary": "The barriers were compared with published measurements on 249 pairs, whatever face was measured and with a pair's two barriers related by its measured gap, and were 0.45 eV off for electrons and 0.53 for holes (root mean square), with the largest misses on wide gaps. Their differences between two substrates under one metal beat predicting none, though for electrons only narrowly without the gaps of over 5 eV, but those between two metals on one substrate didn't: they were 0.44 eV off against 0.38, though 70% of those measured at 0.2 eV or more had the right sign. The works were compared with those of 62 pairs, mostly from liquid drops on ceramics or glass and then raised by 28% (the median by which the solid metals' calculated surface energies exceed their liquids' measured surface tensions), and were 0.76 J/m² too high on average, most of all on nitrides, SiC and diamond, and their differences were worse than predicting none (1.04 against 0.54 J/m²). The dipole is unchecked. Where two metals' barriers were calculated to differ by 0.65 eV or more, the measured difference was typically a third of that, so a ranking of metals is the calculation's, and may not hold in real contacts. The 25 electron barriers that were calculated at 0.6 eV or less, with 1.5 eV or more for holes, were 0.5 eV too low on average. About a fifth of the library was added after this comparison: most of its magnets, ordered alloys and semimetals, every crystal of over 24 atoms, and those with Pr, Nd or a noble gas. Eleven electron barriers with those metals, seven of them Cr's, were then 0.77 eV off, or 0.43 without Cr on BN, which was 2.2 eV too low. Three more were stopped unfinished.", "properties": {"electron barrier": {"bar": "missed, with an error in a change of substrate of 0.63 eV, against a bar of 0.40 and 1.31 for predicting no change", "least_change_taken_as_resolved": "0.65 eV"}, "hole barrier": {"bar": "missed, with an error in a change of substrate of 0.80 eV, against a bar of 0.40 and 1.71 for predicting no change", "least_change_taken_as_resolved": "0.8 eV"}}, "failed": {"a barrier's change between two metals on one substrate": "an error of 0.44 eV, against a bar of 0.40 and 0.38 for predicting no change", "work of separation": "an error in a change of 1.04 J/m², against a bar of 0.45 and 0.54 for predicting no change"}}, "known_limit": "Against measurements of liquid metals on crystals with a gap, this method's works of separation did worse than predicting no change. They are those of ideal, clean faces, and can be many times the measured ones, above all on diamond, SiC and nitrides.", "warnings": ["Nothing tests how far the two crystals would react in time, or whether this interface could be grown. Other faces, endings or oxygen contents can give very different values."], "caution": "Some of these results are doubtful; see the notes after them.", "substrate": {"formula": "SrAl4O7", "space_group": "C2/c", "lattice_lengths_A": [13.008, 9.011, 5.534], "face": "(001)", "cells_in_the_ending": 1, "outer_planes_before_relaxing": "O₂, AlO at 0.7 Å, SrAl₂O at 1.1 Å, AlO at 1.4 Å", "on_the_relaxed_bare_face": "each element's outermost atom lies at a depth of 0.0 Å for O, 0.7 Å for Al and 1.0 Å for Sr", "hse06_gap_eV": 5.59, "r2scan_rvv10_gap_without_spin_orbit_coupling_eV": 4.42, "spin_orbit_coupling_included": true, "bare_ionisation_energy_eV": 8.66, "bare_electron_affinity_eV": 3.07}, "film": {"formula": "ThN", "space_group": "Fm-3m", "lattice_lengths_A": [5.16, 5.16, 5.16], "face": "(100)", "cells_in_the_ending": 1, "outer_planes_before_relaxing": "ThN, ThN at 2.6 Å", "on_the_relaxed_bare_face": "each element's outermost atom lies at a depth of 0.0 Å for N and 0.0 Å for Th", "note": "The lattice lengths are the unstrained crystal's, and the bare levels the strained film's.", "bare_work_function_eV": 2.52}, "fit": "9 cells of ThN(100) on 2 of SrAl₄O₇(001), with [013] along [1-10], in 117.2 Å² and 258 atoms; the film is strained by +2.4% and −4.4% in the plane and +1.2% along its normal", "values": {"electron_barrier_eV": 0.62, "hole_barrier_eV": 4.97, "work_of_separation_J_per_m2": 1.53, "shortest_distance_across_A": 2.27, "interface_dipole_eV": -1.18}, "standard_errors": {}, "definitions": {"electron_barrier_eV": "The substrate's conduction edge less the Fermi level.", "hole_barrier_eV": "The Fermi level less the substrate's valence edge.", "work_of_separation_J_per_m2": "The energy to part the interface into two relaxed slabs, with the film still strained.", "shortest_distance_across_A": "The shortest distance between an atom of the substrate and one of the film.", "interface_dipole_eV": "How far joining raises the film's levels against the substrate's, from where a common vacuum level puts them."}, "search": ["the learned potential PET-MAD, with D3's dispersion, relaxed 32 placings, and has a work of separation of 1.76 J/m² for this one, against its own bare slabs", "SrAl₄O₇ ends, before relaxing and in one cell of its face, in O₂, AlO at 0.7 Å, SrAl₂O at 1.1 Å, AlO at 1.4 Å", "ThN ends, before relaxing and in one cell of its face, in ThN, ThN at 2.6 Å"], "other_endings": [], "bonding": "shortest distance across 2.27 Å (Th–O, the film's atom first); contacts within 1.17 times their covalent radii and 0.7 Å of both atoms' shortest: Th–O 8.5 per nm² at 2.27–2.89 Å, Th–Al 3.4 per nm² at 3.08–3.50 Å, Th–Sr 1.7 per nm² at 3.57–4.07 Å", "structure": {"cell_A": [[7.912, 0.0, 0.0], [-2.351, 14.815, 0.0], [0.0, 0.0, 44.8]], "symbols": "O O O Al Al Sr O Al Al O O O O O O Al Al Sr O Al Al O O O O O O Al Al Sr O Al Al O O O O O O Al Al Sr O Al Al O O O O O O Al Al Sr O Al Al O O O O O O Al Al Sr O Al Al O O O O O O Al Al Sr O Al Al O O O O O O Al Al Sr O Al Al O O O O O O Al Al Sr O Al Al O O O O O O Al Al Sr O Al Al O O O O O O Al Al Sr O Al Al O O O O O O Al Al Sr O Al Al O O O O O O Al Al Sr O Al Al O O O O O O Al Al Sr O Al Al O O O Th N Th N Th N Th N Th N Th N Th N Th N Th N Th N Th N Th N Th N Th N Th N Th N Th N Th N Th N Th N Th N Th N Th N Th N Th N Th N Th N Th N Th N Th N Th N Th N Th N Th N Th N Th N Th N Th N Th N Th N Th N Th N Th N Th N Th N", "substrate_atoms": 168, "positions_from_the_learned_potential_A": [[5.51, 3.32, 7.29], [0.53, 1.31, 7.45], [4.46, 6.04, 7.81], [1.6, 2.3, 8.25], [0.77, 5.45, 8.71], [5.15, 1.32, 8.06], [1.5, 6.73, 7.89], [3.2, 7.11, 8.1], [5.34, 4.66, 8.31], [1.52, 3.93, 8.66], [6.95, 5.38, 8.94], [2.77, 1.57, 9.29], [4.82, 4.06, 9.95], [3.34, 7.3, 9.99], [6.14, 1.51, 10.39], [2.12, 0.54, 10.58], [-0.88, 5.62, 10.71], [2.61, 3.8, 10.9], [0.92, 5.98, 10.55], [6.98, 0.09, 10.89], [5.64, 3.02, 11.06], [6.07, 6.9, 11.3], [6.92, 4.13, 11.67], [1.73, 1.63, 11.91], [4.56, 2.73, 12.42], [7.34, 0.22, 12.68], [2.95, 4.88, 13.07], [0.64, 1.4, 13.26], [7.2, 4.34, 13.42], [3.81, 0.55, 13.5], [0.14, 5.86, 13.5], [1.86, 6.11, 13.58], [4.13, 3.82, 13.74], [0.06, 2.88, 13.93], [5.67, 4.54, 14.31], [1.51, 0.62, 14.58], [3.53, 2.87, 15.08], [2.15, 6.36, 15.34], [4.98, 0.61, 15.73], [3.69, 7.08, 15.92], [5.96, 4.78, 16.08], [1.23, 2.94, 16.16], [-0.23, 5.04, 16.16], [0.62, 6.56, 16.23], [4.39, 2.09, 16.4], [4.87, 6.02, 16.59], [5.61, 3.27, 16.97], [0.48, 0.76, 17.24], [3.3, 1.86, 17.74], [0.95, 6.75, 18.0], [1.69, 4.01, 18.38], [7.3, 0.53, 18.58], [5.94, 3.46, 18.74], [5.33, 7.09, 18.82], [6.79, 4.98, 18.82], [0.6, 5.24, 18.89], [2.87, 2.94, 19.05], [6.72, 2.01, 19.25], [4.41, 3.67, 19.63], [2.98, 7.16, 19.94], [2.36, 2.01, 20.43], [0.77, 5.54, 20.68], [6.28, 7.21, 21.12], [2.32, 6.23, 21.25], [4.59, 3.87, 21.42], [0.05, 1.95, 21.41], [6.28, 4.3, 21.84], [-0.73, 5.86, 21.57], [3.2, 1.21, 21.75], [3.48, 5.1, 21.89], [4.43, 2.38, 22.39], [1.89, 7.28, 22.6], [1.99, 1.07, 22.99], [-0.49, 5.97, 23.36], [0.42, 3.26, 23.48], [0.81, 7.07, 24.0], [4.64, 2.36, 24.22], [3.92, 6.23, 24.01], [5.58, 3.87, 24.61], [6.96, 4.25, 23.61], [1.44, 2.1, 24.34], [5.54, 0.92, 24.64], [3.06, 2.69, 24.93], [1.73, 6.14, 25.14], [0.38, 10.73, 7.29], [3.31, 8.72, 7.45], [-0.67, 13.44, 7.81], [4.38, 9.71, 8.25], [3.55, 12.86, 8.71], [0.02, 8.73, 8.06], [4.28, 14.14, 7.89], [-1.93, 14.52, 8.1], [0.21, 12.06, 8.31], [4.3, 11.34, 8.66], [1.82, 12.79, 8.94], [5.55, 8.98, 9.29], [-0.31, 11.47, 9.95], [-1.79, 14.71, 9.99], [1.01, 8.91, 10.39], [4.9, 7.95, 10.58], [1.9, 13.03, 10.71], [5.39, 11.21, 10.9], [3.7, 13.39, 10.55], [1.84, 7.5, 10.89], [0.51, 10.42, 11.06], [0.94, 14.31, 11.3], [1.79, 11.54, 11.67], [4.51, 9.04, 11.91], [-0.57, 10.14, 12.42], [2.21, 7.62, 12.68], [5.73, 12.29, 13.07], [3.42, 8.81, 13.26], [2.07, 11.74, 13.42], [6.59, 7.96, 13.5], [2.92, 13.26, 13.5], [4.64, 13.52, 13.58], [-1.0, 11.22, 13.74], [2.84, 10.29, 13.93], [0.53, 11.95, 14.31], [4.29, 8.03, 14.58], [-1.6, 10.28, 15.08], [4.93, 13.77, 15.34], [-0.16, 8.01, 15.73], [-1.44, 14.49, 15.92], [0.83, 12.19, 16.08], [4.01, 10.34, 16.16], [2.55, 12.45, 16.16], [3.4, 13.97, 16.23], [-0.74, 9.5, 16.4], [-0.26, 13.42, 16.59], [0.48, 10.68, 16.97], [3.26, 8.16, 17.24], [6.08, 9.27, 17.74], [3.73, 14.16, 18.0], [4.47, 11.42, 18.38], [2.16, 7.93, 18.58], [0.81, 10.87, 18.74], [0.2, 14.5, 18.82], [1.66, 12.39, 18.82], [3.38, 12.65, 18.89], [5.65, 10.35, 19.05], [1.58, 9.42, 19.25], [-0.73, 11.07, 19.63], [-2.07, 14.58, 19.89], [4.98, 9.48, 20.41], [3.71, 12.89, 20.64], [1.38, 14.49, 21.2], [5.25, 13.58, 21.2], [-0.39, 11.3, 21.37], [2.68, 9.47, 21.49], [1.33, 11.54, 21.42], [2.22, 13.03, 21.61], [5.78, 8.75, 21.78], [-1.47, 12.53, 21.87], [-0.76, 9.78, 22.28], [4.87, 14.68, 22.51], [4.64, 8.7, 23.11], [2.77, 13.08, 23.32], [3.16, 10.61, 24.89], [3.94, 14.31, 23.94], [-0.47, 10.05, 24.03], [-0.78, 13.68, 23.91], [0.49, 11.48, 24.01], [2.06, 12.01, 24.6], [4.53, 9.42, 24.78], [0.13, 8.54, 24.7], [6.04, 10.4, 25.03], [5.06, 13.77, 25.22], [6.97, 0.62, 37.51], [4.64, 1.46, 37.42], [4.63, 1.45, 34.95], [6.96, 0.63, 35.1], [6.96, 0.63, 32.43], [4.63, 1.45, 32.43], [4.72, 1.46, 29.86], [7.02, 0.66, 29.75], [7.15, 0.7, 26.86], [4.78, 1.52, 27.45], [5.56, 3.91, 37.51], [3.24, 4.75, 37.42], [3.23, 4.74, 34.95], [5.56, 3.92, 35.1], [5.56, 3.92, 32.43], [3.23, 4.75, 32.43], [3.25, 4.74, 29.93], [5.6, 3.92, 29.73], [5.62, 3.98, 27.25], [3.32, 4.78, 27.48], [4.16, 7.21, 37.51], [1.84, 8.05, 37.42], [1.83, 8.04, 34.95], [4.16, 7.22, 35.1], [4.16, 7.22, 32.43], [1.83, 8.04, 32.43], [1.76, 8.02, 29.93], [4.15, 7.26, 29.82], [4.07, 7.21, 27.41], [1.74, 8.11, 27.54], [2.76, 10.5, 37.51], [0.44, 11.34, 37.42], [0.43, 11.33, 34.95], [2.76, 10.51, 35.1], [2.75, 10.51, 32.43], [0.43, 11.33, 32.43], [0.35, 11.3, 29.85], [2.69, 10.52, 29.8], [2.62, 10.44, 27.26], [0.2, 11.06, 27.47], [1.36, 13.79, 37.51], [-0.97, 14.63, 37.42], [-0.97, 14.62, 34.95], [1.36, 13.8, 35.1], [1.35, 13.8, 32.43], [-0.98, 14.62, 32.43], [-0.98, 14.61, 29.83], [1.36, 13.77, 29.76], [1.47, 13.92, 27.28], [-0.89, 14.59, 27.43], [2.31, 2.27, 37.51], [-0.02, 3.11, 37.42], [-0.02, 3.1, 34.95], [2.31, 2.28, 35.1], [2.3, 2.28, 32.43], [-0.03, 3.1, 32.43], [0.01, 3.08, 29.87], [2.35, 2.27, 29.78], [2.42, 2.32, 27.24], [0.02, 3.18, 27.42], [0.91, 5.56, 37.51], [6.49, 6.4, 37.42], [6.49, 6.39, 34.95], [0.91, 5.57, 35.1], [0.9, 5.57, 32.43], [6.48, 6.39, 32.43], [6.5, 6.39, 29.89], [0.91, 5.56, 29.77], [0.97, 5.56, 27.2], [6.48, 6.36, 27.38], [-0.5, 8.85, 37.51], [5.09, 9.69, 37.42], [5.09, 9.68, 34.95], [-0.5, 8.86, 35.1], [-0.5, 8.86, 32.43], [5.08, 9.69, 32.43], [5.05, 9.7, 29.91], [-0.56, 8.84, 29.75], [-0.62, 8.8, 27.12], [5.01, 9.85, 27.59], [-1.9, 12.15, 37.51], [3.69, 12.98, 37.42], [3.69, 12.97, 34.95], [-1.9, 12.15, 35.1], [-1.9, 12.15, 32.43], [3.68, 12.98, 32.43], [3.7, 13.0, 29.89], [-1.92, 12.19, 29.68], [5.87, 12.06, 27.06], [3.62, 12.86, 27.57]], "relaxed_positions_A": [[5.51, 3.32, 7.29], [0.53, 1.31, 7.45], [4.46, 6.04, 7.81], [1.6, 2.3, 8.25], [0.77, 5.45, 8.71], [5.15, 1.32, 8.06], [1.5, 6.73, 7.89], [3.2, 7.11, 8.1], [5.34, 4.66, 8.31], [1.52, 3.93, 8.66], [6.95, 5.38, 8.94], [2.77, 1.57, 9.29], [4.82, 4.06, 9.95], [3.34, 7.3, 9.99], [6.14, 1.51, 10.39], [2.12, 0.54, 10.58], [-0.88, 5.62, 10.71], [2.61, 3.8, 10.9], [0.92, 5.98, 10.55], [6.98, 0.09, 10.89], [5.64, 3.02, 11.06], [6.07, 6.9, 11.3], [6.92, 4.13, 11.67], [1.73, 1.63, 11.91], [4.56, 2.73, 12.42], [7.34, 0.22, 12.68], [2.95, 4.88, 13.07], [0.64, 1.4, 13.26], [7.2, 4.34, 13.42], [3.81, 0.55, 13.5], [0.14, 5.86, 13.5], [1.86, 6.11, 13.58], [4.13, 3.82, 13.74], [0.06, 2.88, 13.93], [5.67, 4.54, 14.31], [1.51, 0.62, 14.58], [3.53, 2.87, 15.08], [2.15, 6.36, 15.34], [4.98, 0.61, 15.73], [3.69, 7.08, 15.92], [5.96, 4.78, 16.08], [1.23, 2.94, 16.16], [-0.23, 5.04, 16.16], [0.62, 6.56, 16.23], [4.39, 2.09, 16.4], [4.87, 6.02, 16.59], [5.61, 3.27, 16.97], [0.48, 0.76, 17.24], [3.3, 1.86, 17.74], [0.95, 6.75, 18.0], [1.69, 4.01, 18.38], [7.3, 0.53, 18.58], [5.94, 3.46, 18.74], [5.33, 7.09, 18.82], [6.79, 4.98, 18.82], [0.6, 5.24, 18.89], [2.87, 2.94, 19.05], [6.72, 2.01, 19.25], [4.41, 3.67, 19.63], [2.98, 7.12, 19.92], [2.36, 1.98, 20.4], [0.79, 5.51, 20.67], [6.32, 7.19, 21.04], [2.34, 6.22, 21.28], [4.61, 3.86, 21.42], [0.06, 1.94, 21.43], [6.31, 4.26, 21.8], [-0.72, 5.84, 21.55], [3.2, 1.19, 21.74], [3.5, 5.07, 21.92], [4.43, 2.35, 22.36], [1.84, 7.26, 22.6], [2.0, 1.04, 22.98], [-0.51, 5.96, 23.32], [0.39, 3.2, 23.5], [0.75, 7.08, 23.99], [4.63, 2.36, 24.2], [3.66, 5.72, 24.3], [5.58, 3.86, 24.57], [6.98, 4.25, 23.6], [1.46, 2.07, 24.36], [5.51, 0.93, 24.63], [3.07, 2.82, 24.85], [1.5, 6.05, 25.16], [0.38, 10.73, 7.29], [3.31, 8.72, 7.45], [-0.67, 13.44, 7.81], [4.38, 9.71, 8.25], [3.55, 12.86, 8.71], [0.02, 8.73, 8.06], [4.28, 14.14, 7.89], [-1.93, 14.52, 8.1], [0.21, 12.06, 8.31], [4.3, 11.34, 8.66], [1.82, 12.79, 8.94], [5.55, 8.98, 9.29], [-0.31, 11.47, 9.95], [-1.79, 14.71, 9.99], [1.01, 8.91, 10.39], [4.9, 7.95, 10.58], [1.9, 13.03, 10.71], [5.39, 11.21, 10.9], [3.7, 13.39, 10.55], [1.84, 7.5, 10.89], [0.51, 10.42, 11.06], [0.94, 14.31, 11.3], [1.79, 11.54, 11.67], [4.51, 9.04, 11.91], [-0.57, 10.14, 12.42], [2.21, 7.62, 12.68], [5.73, 12.29, 13.07], [3.42, 8.81, 13.26], [2.07, 11.74, 13.42], [6.59, 7.96, 13.5], [2.92, 13.26, 13.5], [4.64, 13.52, 13.58], [-1.0, 11.22, 13.74], [2.84, 10.29, 13.93], [0.53, 11.95, 14.31], [4.29, 8.03, 14.58], [-1.6, 10.28, 15.08], [4.93, 13.77, 15.34], [-0.16, 8.01, 15.73], [-1.44, 14.49, 15.92], [0.83, 12.19, 16.08], [4.01, 10.34, 16.16], [2.55, 12.45, 16.16], [3.4, 13.97, 16.23], [-0.74, 9.5, 16.4], [-0.26, 13.42, 16.59], [0.48, 10.68, 16.97], [3.26, 8.16, 17.24], [6.08, 9.27, 17.74], [3.73, 14.16, 18.0], [4.47, 11.42, 18.38], [2.16, 7.93, 18.58], [0.81, 10.87, 18.74], [0.2, 14.5, 18.82], [1.66, 12.39, 18.82], [3.38, 12.65, 18.89], [5.65, 10.35, 19.05], [1.58, 9.42, 19.25], [-0.73, 11.07, 19.63], [-2.08, 14.58, 19.88], [4.96, 9.42, 20.34], [3.72, 12.9, 20.63], [1.38, 14.47, 21.14], [5.25, 13.59, 21.21], [-0.36, 11.29, 21.4], [2.68, 9.45, 21.57], [1.36, 11.53, 21.36], [2.21, 13.02, 21.59], [5.78, 8.72, 21.72], [-1.46, 12.54, 21.85], [-0.78, 9.75, 22.23], [4.86, 14.67, 22.52], [4.62, 8.75, 23.01], [2.75, 13.07, 23.29], [3.09, 10.54, 24.8], [3.9, 14.3, 23.95], [-0.53, 10.04, 24.0], [-0.85, 13.66, 23.94], [0.44, 11.46, 23.89], [2.0, 11.98, 24.57], [4.47, 9.33, 24.71], [0.11, 8.55, 24.68], [5.99, 10.36, 25.02], [5.0, 13.77, 25.23], [6.92, 0.64, 37.63], [4.59, 1.48, 37.54], [4.59, 1.47, 35.08], [6.92, 0.65, 35.23], [6.91, 0.65, 32.55], [4.58, 1.47, 32.55], [4.66, 1.47, 29.94], [6.97, 0.66, 29.82], [7.14, 0.72, 26.92], [4.72, 1.48, 27.47], [5.52, 3.93, 37.63], [3.19, 4.77, 37.54], [3.19, 4.76, 35.08], [5.52, 3.94, 35.23], [5.51, 3.94, 32.55], [3.18, 4.77, 32.55], [3.21, 4.78, 29.99], [5.55, 3.93, 29.81], [5.59, 3.99, 27.31], [3.31, 4.81, 27.42], [4.12, 7.23, 37.63], [1.79, 8.07, 37.54], [1.78, 8.05, 35.08], [4.11, 7.24, 35.23], [4.11, 7.24, 32.55], [1.78, 8.06, 32.55], [1.72, 8.06, 30.0], [4.09, 7.27, 29.96], [4.07, 7.26, 27.5], [1.65, 8.13, 27.59], [2.71, 10.52, 37.63], [0.39, 11.36, 37.54], [0.38, 11.35, 35.08], [2.71, 10.53, 35.23], [2.71, 10.53, 32.55], [0.38, 11.35, 32.55], [0.31, 11.34, 29.92], [2.63, 10.53, 29.82], [2.6, 10.48, 27.25], [0.17, 11.12, 27.55], [1.31, 13.81, 37.63], [-1.01, 14.65, 37.54], [-1.02, 14.64, 35.08], [1.31, 13.82, 35.23], [1.31, 13.82, 32.55], [-1.02, 14.64, 32.55], [-1.01, 14.66, 29.91], [1.31, 13.8, 29.74], [1.44, 13.95, 27.29], [-0.98, 14.5, 27.52], [2.26, 2.29, 37.63], [-0.06, 3.13, 37.54], [-0.07, 3.12, 35.08], [2.26, 2.3, 35.23], [2.26, 2.3, 32.55], [-0.07, 3.12, 32.55], [-0.03, 3.1, 29.96], [2.31, 2.3, 29.83], [2.38, 2.38, 27.29], [-0.06, 3.15, 27.48], [0.86, 5.58, 37.63], [6.45, 6.42, 37.54], [6.44, 6.41, 35.08], [0.86, 5.59, 35.23], [0.85, 5.59, 32.55], [6.44, 6.41, 32.55], [6.43, 6.41, 29.98], [0.86, 5.58, 29.9], [0.91, 5.62, 27.31], [6.45, 6.39, 27.42], [-0.54, 8.87, 37.63], [5.05, 9.71, 37.54], [5.04, 9.7, 35.08], [-0.54, 8.88, 35.23], [-0.55, 8.88, 32.55], [5.04, 9.71, 32.55], [4.99, 9.7, 30.0], [-0.6, 8.88, 29.83], [-0.67, 8.84, 27.14], [4.95, 9.85, 27.66], [-1.94, 12.16, 37.63], [3.64, 13.0, 37.54], [3.64, 12.99, 35.08], [-1.94, 12.17, 35.23], [-1.95, 12.17, 32.55], [3.63, 13.0, 32.55], [3.65, 13.01, 29.97], [-1.96, 12.19, 29.73], [5.83, 12.1, 27.12], [3.57, 12.83, 27.65]], "largest_force_eV_per_A": 0.484}, "notes_on_the_results": {"warnings": ["Alone, the slab of SrAl₄O₇ has rearranged, moving an atom of O by 2.2 Å. Its bare levels are that slab's, and the work is measured against it.", "Relaxation hadn't settled in the joined cell (0.48 eV/Å).", "The method joins the film to the table's slab again only where under 0.5 J/m² of work is left, so this joined cell is the search's own, and may not be the lowest. A lower one would have a higher work, and could have another line-up and dipole.", "The comparison with measurements had each search's own bare slabs and joined cell, so it doesn't test a work that is found this way."]}, "run_times": ["structure search with the learned potential PET-MAD and D3 (258 atoms): 571 s on 16 vCPUs (AMD EPYC).", "r²SCAN+rVV10 potentials and edges of a bulk crystal in our DFT code (24 atoms): 6 s on 16 vCPUs (AMD EPYC).", "HSE06 band edges of a bulk crystal in our DFT code (24 atoms): 15 s on 16 vCPUs (AMD EPYC).", "r²SCAN+rVV10 relaxation of a slab in our DFT code, 4 runs (90 to 258 atoms): 1,302 to 8,961 s each on 16 vCPUs (Intel Xeon).", "r²SCAN+rVV10 single point of a slab in our DFT code, 2 runs (90 to 258 atoms): 796 to 5,185 s each on 16 vCPUs (Intel Xeon).", "r²SCAN+rVV10 relaxation of a slab in our DFT code (168 atoms): 135 s on 16 vCPUs (AMD EPYC).", "r²SCAN+rVV10 single point of a slab in our DFT code (168 atoms): 120 s on 16 vCPUs (Intel Xeon).", "r²SCAN+rVV10 single point of the table's slab in our DFT code (168 atoms): 71 s on 16 vCPUs (Intel Xeon).", "HSE06 band edges of SrAl₄O₇, at listed points and over the zone, in our DFT code (24 atoms): 16 s on 16 vCPUs (Intel Xeon)."]}